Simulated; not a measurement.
{"property": "segregation of a dopant, solute or vacancy to a planar fault", "host": "GaAs", "host_structure": "zinc-blende", "fault": "intrinsic stacking fault on (1 1 1)", "guest": "Ge on a site of As, at a charge of −1", "series": ["Guests on sites of As at the intrinsic stacking fault on (1 1 1) in zinc-blende GaAs"], "definition": "A segregation energy is that of the cell with the guest at a site, less that with it at the reference, 12.7 Å from the fault's middle. A negative one means that the fault binds the guest. The cell has a uniform background of opposite charge, and no free carriers. The record is for this charge alone, which needn't be the stable one. The fault is polar: in r²SCAN an electron's potential energy steps by +0.002 eV across it, as the height rises towards the cation face. So a negative guest lies 0.002 eV higher anywhere above the fault, until free carriers screen the step. Its energies are shifted to count from the crystal on the other side, with the repeated cell's own field taken out. Every method takes r²SCAN's step, so they agree more than they otherwise would. ", "method": "r²SCAN in VASP 6.6.1, with plane waves and PAW, in a fixed periodic cell of 192 sites, in which the faults lie 26 Å apart and the guest 13.9 Å from its images. The learned potential PET-MAD, which knows no charge, relaxed 20 starts, with the guest or its neighbours pushed off each site. r²SCAN relaxed every atom, from each ideal site, shaken and without symmetry. It took the PAW files As, Ga and Ge_d, and our own optimiser moved the atoms. Any Bader charges are critic2's, on VASP's grid, and any moments are within the PAW spheres. The plane waves had a cutoff of 390 eV, with Gaussian smearing of 0.01 eV, and energies are taken to zero width. The k-mesh was 2×2×1, shifted off Γ. Each final structure was run with and without spin, unless it had closed shells and a gap of over 0.4 eV, and the lower state kept. HSE06 and PBEsol repeated the main sites as single points on r²SCAN's structures, at 390 and 390 eV. The structures were scaled by 1.002 for PBEsol, which brings the pure host to that functional's own volume. HSE06 began from r²SCAN's spin, at the one k-point (¼, ¼, ¼) and with a coarser grid for the orbitals, and its energies add r²SCAN's change from those to its own mesh and grid. There is no spin–orbit coupling, and no vibration or temperature. Neighbours are listed out to 3.00 Å, or to 1.22 times the nearest one's distance if that is more. The clean fault's and the perfect crystal's values are from smaller cells, with their own meshes and cutoffs. VASP's warning BRMIX is harmless where it comes from starting a charged cell with neutral atoms' densities.", "known_errors": "No segregation energy has been checked against a measurement. Wider or longer cells moved ten guests' energies by 0.003 eV (3%) on average, and at most by 0.019. A search with about three times the starts, and harder shakes, changed one of 32 cases drawn at random by over 0.01 eV: an interstitial H, by 0.08. None of those guests had a lone pair. Any checks and tests that are quoted were made in another program, our DFT code, on like cells. On 33 cases in semiconductors, the two programs' segregation energies differed on average by 0.005 eV (2%) in r²SCAN and 0.004 (2%) in HSE06, and at most by 0.04 of 1.5 eV.", "segregation_energy_on_the_site_nearest_the_fault's_middle_eV": {"r2SCAN": 0.02, "HSE06": 0.016, "PBEsol": 0.022}, "agreement": "The methods agree on the sign. They span 0.006, or 31% of their mean size.", "lowest_site_near_the_fault": {"height_ang": -3.7, "segregation_energy_eV": {"r2SCAN": 0.008, "HSE06": 0.006, "PBEsol": 0.01}}, "sites": [{"height_ang": -0.41, "segregation_energy_eV": {"r2SCAN": 0.02, "HSE06": 0.016, "PBEsol": 0.022}, "r2SCAN": {"without_the_guest": {"stacking": "hexagonal", "neighbours_ang": "3 Ga at 2.459, 1 Ga at 2.467"}, "neighbours_ang": "3 Ga at 2.400, 1 Ga at 2.408", "move_off_the_site_ang": 0.0, "bader_charge_e": -0.4, "gap_on_a_mesh_that_misses_the_band_edges_eV": 1.54}}, {"height_ang": 2.88, "segregation_energy_eV": {"r2SCAN": 0.013, "HSE06": 0.012, "PBEsol": 0.013}, "r2SCAN": {"without_the_guest": {"stacking": "hexagonal", "neighbours_ang": "3 Ga at 2.457, 1 Ga at 2.467"}, "neighbours_ang": "3 Ga at 2.397, 1 Ga at 2.408", "move_off_the_site_ang": 0.0, "bader_charge_e": -0.4, "gap_on_a_mesh_that_misses_the_band_edges_eV": 1.56}}, {"height_ang": -3.7, "segregation_energy_eV": {"r2SCAN": 0.008, "HSE06": 0.006, "PBEsol": 0.01}, "r2SCAN": {"without_the_guest": {"stacking": "cubic", "neighbours_ang": "4 Ga at 2.457"}, "neighbours_ang": "4 Ga at 2.397", "move_off_the_site_ang": 0.0, "bader_charge_e": -0.4, "gap_on_a_mesh_that_misses_the_band_edges_eV": 1.57}}, {"height_ang": -10.25, "segregation_energy_eV": {"r2SCAN": 0.0}, "r2SCAN": {"without_the_guest": {"stacking": "cubic", "neighbours_ang": "4 Ga at 2.456"}, "neighbours_ang": "4 Ga at 2.396", "move_off_the_site_ang": 0.0, "bader_charge_e": -0.4, "gap_on_a_mesh_that_misses_the_band_edges_eV": 1.62}}, {"height_ang": 12.7, "role": "the reference", "stands_at_eV": 0.002, "r2SCAN": {"without_the_guest": {"stacking": "cubic", "neighbours_ang": "4 Ga at 2.456"}, "neighbours_ang": "4 Ga at 2.396", "move_off_the_site_ang": 0.0, "bader_charge_e": -0.4, "gap_on_a_mesh_that_misses_the_band_edges_eV": 1.63}}], "clean_fault_r2SCAN": {"energy_mJ_per_m2": 51.6, "expansion_along_the_normal_ang": 0.034, "volume_for_each_site_ang3": 22.84}, "perfect_crystal_r2SCAN": {"space_group": "F-43m (216)", "unstrained_cell_to_which_the_indices_refer": {"a_ang": 5.672, "b_ang": 5.672, "c_ang": 5.672, "alpha": 90.0, "beta": 90.0, "gamma": 90.0}, "bulk_modulus_at_fixed_shape_and_sites_GPa": 74, "unstrained_gap_on_its_own_denser_mesh_eV": 0.98}, "structures_r2SCAN": {"about": "The atoms are those nearest the guest, in Å from it, with z along the fault's normal.", "cell_ang": [[12.032, -6.947, 0.0], [0.0, 13.893, 0.0], [0.0, 0.0, 26.231]], "at_a_height_of_-0.41_ang": ["Ge 0.000 0.000 0.000", "Ga 1.957 1.131 0.806", "Ga -0.001 -2.261 0.806", "Ga -1.959 1.130 0.806", "Ga 0.000 0.000 -2.408", "As 2.019 3.470 0.009", "As 4.014 0.014 0.009", "As 1.994 -3.483 0.009", "As -1.996 -3.483 0.009", "As -4.015 0.014 0.009", "As -2.020 3.470 0.009", "As 1.997 1.153 -3.302", "As -1.997 1.153 -3.302", "As 0.000 -2.306 -3.302", "As 0.000 -2.323 3.291", "As 2.012 1.162 3.291", "As -2.013 1.163 3.291", "Ga 0.000 0.001 4.096"], "at_the_reference": ["Ge 0.000 0.000 0.000", "Ga -1.957 -1.130 0.795", "Ga -0.001 2.261 0.795", "Ga 1.957 -1.130 0.795", "Ga -0.001 0.000 -2.397", "As 1.997 1.153 -3.283", "As -0.002 2.328 3.268", "As 2.015 -1.165 3.268", "As 4.012 -0.012 0.008", "As -2.018 -1.165 3.268", "As 1.996 3.482 0.008", "As -0.001 -2.307 -3.283", "As -2.017 -3.470 0.008", "As 2.015 -3.470 0.008", "As -1.999 1.154 -3.283", "As -4.014 -0.011 0.008", "As -1.998 3.481 0.008"]}, "run_times": ["r²SCAN relaxation of the perfect crystal, in VASP (2 atoms): 119 s on 16 vCPUs (AMD EPYC).", "r²SCAN relaxation of a fault, with single points of it and of the perfect crystal, in VASP, 2 runs (16 to 28 atoms): 490 to 1,175 s each on 32 vCPUs (AMD EPYC).", "a search of a guest's sites and forms on the learned potential PET-MAD (192 atoms): 52 s on 16 vCPUs (Intel Xeon).", "r²SCAN runs of the wide cell without a guest, in VASP, 2 runs (192 atoms): 530 to 1,644 s each on 32 vCPUs (AMD EPYC, Intel Xeon).", "r²SCAN relaxation and single point of a guest at one site, in VASP, 5 runs (192 atoms): 1,671 to 2,255 s each on 32 vCPUs (AMD EPYC).", "HSE06 single points on r²SCAN's structures, in VASP, 4 runs (192 atoms): 2,424 to 3,739 s each on 32 vCPUs (AMD EPYC, Intel Xeon).", "PBEsol search for the perfect crystal's volume, in VASP (2 atoms): 22 s on 16 vCPUs (Intel Xeon).", "PBEsol single points on r²SCAN's structures, in VASP, 4 runs (192 atoms): 199 to 326 s each on 32 vCPUs (AMD EPYC, Intel Xeon)."]}